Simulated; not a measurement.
{"property": "local vibrational modes of a defect", "host": "wurtzite GaN", "formula": "GaN", "defect": "Be on a site of Ga paired with Mn on a site of Ga", "symbol": "Be_Ga–Mn_Ga", "charge": "+1", "space_group_of_the_host": "P6_3mc", "series": ["Local modes of Be on a site of Ga paired with another defect, in wurtzite GaN", "Local modes of Be_Ga–Mn_Ga in wurtzite GaN, by charge", "Local modes of Be_Ga–Mn_Ga(+1) across hosts"], "method": "Every value is calculated by DFT, and not measured, in the plane-wave PAW program VASP 6.6.1, and is in the meta-GGA r²SCAN unless it's under another method's name. The cell has 72 sites, on the lattice of r²SCAN in our DFT code, with one mean-value k-point, a cutoff of 500 eV and the PAW files Be, Ga_d_GW, Mn_pv and N_GW_new. Its charge has a uniform background, and its forces no correction for that. Each run began with a rough one in PBEsol, from neutral atoms, whose mismatch in charge can set off a BRMIX warning there. The form and spin that it starts from were the lowest at this charge in HSE06, in a search of many sites, shapes and spins in our DFT code, on an earlier build, in which this charge is stable for some Fermi levels. That leaves out states whose carrier spreads into the host's bands. Such a search misses a lower form in about 4% of cases. r²SCAN relaxed that start, and moved the light atom (Be#1) by ±0.02 Å along three axes. The other force constants began as the perfect supercell's in r²SCAN, with guessed springs for new bonds. Those that a local mode needs were then calculated, by further moves along it, until at least 95% of it lay along calculated moves. That analysis is by our own code. To compare methods, the screened hybrid HSE06 and the GGAs PBEsol and RPBE were each set to relax the defect in that cell, and to move it there along the highest of those modes, up to three (only the highest of a degenerate set), allowing for a small change in their shape. All keep that one lattice. Each method's own would change its values. There is no dispersion term, spin–orbit coupling, temperature or zero-point expansion of the lattice.", "lab_check": "For modes of heavier atoms, r²SCAN passed a check against 45 measured lines in semiconductors, with none in an oxide. It found no mode for one. Its harmonic values of the rest were 2.0% off on average and 9% at worst, and its changes between defects in one host were 8% off, with the right sign in 269 of the 270 that were over 3%. HSE06 was about 2% off, and PBEsol and RPBE 3 to 4% too low. Over both H and heavier atoms, 45 isotope shifts were 4.6% off. Most of the measured lines were read in abstracts, reviews and tables, and no mode in a gap of the host's bands was among them.", "known_error": "In 95 defects in oxides, nitrides and other crystals with wide gaps, a cell of about twice this size changed local modes by 0.5% on average and 2.6% at most, but for one that relaxed otherwise. A 2×2×2 k-mesh changed those of about 120 defects by 0.2% on average and 3% at most. Harder PAW files at 950 eV changed 115 defects' modes by 0.5% on average and 7% at most. Moving every atom changed three defects' by at most 0.2%. A mode near a band's edge can count as local in one cell and not in another, and one can be missed if it's weakly localised, above all in a gap, or if it lies mostly on a displaced neighbour. Under 1,000 cm⁻¹ HSE06's values, which come from its forces, are now and then rough. ", "definitions": "A local mode here lies outside the perfect crystal's phonon bands (over 1% above their top, or in a gap and 2.5% clear of them), and has at least 30% of its kinetic energy on the light atoms and their neighbours. The defect's other atoms may have modes of their own, which are given apart, and only where they were calculated and lie over 2% above the bands. The point group is that of the atoms within about 3 Å of the defect, to 0.05 Å. Modes that it makes degenerate are given as one, at their mean, since the cell's shape and its k-points can split them, and can lower the point group too. Wavenumbers are harmonic unless they're called anharmonic, and are for each element's commonest isotope. Whether a mode shows in infrared absorption or Raman scattering isn't calculated. A light atom's force constants and own wavenumbers are with every other atom held, along its three principal axes, and aren't lines of a spectrum. Its quartiles are those of the wavenumbers among which its kinetic energy along that axis is shared once all atoms move. Inside the host's bands these are rough, since they rest mostly on the perfect crystal's force constants, and are no sharp lines. A small v is a vacancy.", "structure_in_r²SCAN": {"shape": "One Be lies on a 4-fold site of Ga, with 4 N at 1.74 to 2.26 Å. One Mn lies on a 4-fold site of Ga, with 4 N at 1.75 to 1.84 Å. Those two atoms are 3.34 Å apart.", "point_group": "Cs", "atoms_Å": {"Be#1": "0.000 0.000 0.000", "N#2": "1.466 -0.842 -0.405", "N#3": "-1.478 -0.844 -0.365", "N#4": "-0.013 1.707 -0.366", "Mn#5": "1.549 -0.885 2.824", "N#6": "0.112 -0.063 2.259"}, "largest_force_left_eV/Å": 0.004}, "electrons_in_r²SCAN": {"net_spin_μB": 2, "moments_in_the_atoms'_spheres_μB": {"Mn#5": 1.96}, "least_gap_within_one_spin_at_the_k_point_eV": 1.61, "energies_of_other_net_spins_above_it_unrelaxed_eV": {"0 μB, with every electron paired (opposed spins weren't tried, and may lie lower)": 1.29, "4 μB": 1.74}}, "top_of_the_host's_phonon_bands_in_r²SCAN": "742 cm⁻¹, from the force constants of a perfect cell of 156 sites. Those lack the long-range field of the longest longitudinal optical waves, which may lie higher, or in a gap. Without that field a gap among the optical bands can also close, and a mode in it then isn't listed.", "local_modes": [{"r²SCAN_wavenumber_cm⁻¹": 473, "degeneracy": 1, "lies": "in the gap between the host's phonon bands, from 342 to 538 cm⁻¹", "shares_of_its_kinetic_energy": {"N#2": 0.27, "Be#1": 0.26, "N#4": 0.12, "N#3": 0.11}, "moves_for_a_longest_of_1": {"Be#1": "-0.86 0.51 0.01", "N#2": "-0.67 0.40 0.26", "N#3": "-0.51 0.03 -0.16", "N#4": "-0.26 0.44 -0.17", "N#6": "-0.01 0.00 -0.12"}, "changes_of_bonds_with_those_moves": {"Be#1–N#2": 0.15}, "direction_of_Be#1's_move": "90° from the c axis", "isotopes_in_r²SCAN": [{"change": "¹⁵N in place of ¹⁴N at N#2", "wavenumber_cm⁻¹": 468, "shift_cm⁻¹": -4.7}], "by_method_cm⁻¹": {"r²SCAN": 473, "HSE06": 470, "PBEsol": 456, "RPBE": 465}, "methods'_range_as_%_of_their_mean": 3.5}, {"r²SCAN_wavenumber_cm⁻¹": 465, "degeneracy": 1, "lies": "in the gap between the host's phonon bands, from 342 to 538 cm⁻¹", "shares_of_its_kinetic_energy": {"Be#1": 0.25, "N#3": 0.24, "N#4": 0.24, "N#6": 0.03, "N#2": 0.02}, "moves_for_a_longest_of_1": {"Be#1": "0.51 0.86 -0.01", "N#2": "0.13 0.20 -0.01", "N#3": "0.55 0.51 0.25", "N#4": "0.17 0.71 -0.26", "N#6": "0.14 0.23 -0.02"}, "direction_of_Be#1's_move": "90° from the c axis", "by_method_cm⁻¹": {"r²SCAN": 465, "HSE06": 464, "PBEsol": 448, "RPBE": 455}, "methods'_range_as_%_of_their_mean": 3.7}, {"r²SCAN_wavenumber_cm⁻¹": 435, "degeneracy": 1, "lies": "in the gap between the host's phonon bands, from 342 to 538 cm⁻¹", "shares_of_its_kinetic_energy": {"N#6": 0.42, "Be#1": 0.31, "N#2": 0.04, "N#3": 0.03, "N#4": 0.02}, "moves_for_a_longest_of_1": {"Be#1": "-0.05 0.04 1.00", "N#2": "-0.11 0.07 0.24", "N#3": "0.04 0.04 0.22", "N#4": "-0.01 -0.05 0.21", "Mn#5": "-0.01 0.00 -0.08", "N#6": "-0.33 0.22 0.84"}, "changes_of_bonds_with_those_moves": {"Be#1–N#2": 0.11}, "direction_of_Be#1's_move": "4° from the c axis", "isotopes_in_r²SCAN": [{"change": "¹⁵N in place of ¹⁴N at N#6", "wavenumber_cm⁻¹": 429, "shift_cm⁻¹": -6.1}], "by_method_cm⁻¹": {"r²SCAN": 435, "HSE06": 430, "PBEsol": 417, "RPBE": 425}, "methods'_range_as_%_of_their_mean": 4.2}], "modes_above_the_bands_on_the_defect's_other_atoms": [{"r²SCAN_wavenumber_cm⁻¹": 770, "atom_with_the_largest_share": "N (46%), 2.3 Å from the nearest light atom, with Mn at 1.75 Å, Ga at 2.01 Å, Ga at 2.02 Å and Be at 2.26 Å"}], "light_atoms_in_r²SCAN": [{"atom": "Be#1", "neighbours_Å": {"N#2": 1.738, "N#3": 1.741, "N#4": 1.746}, "principal_axes": [{"axis": "-0.96 0.28 0.06", "force_constant_eV/Å²": 13.1, "own_wavenumber_cm⁻¹": 629, "quartiles_cm⁻¹": [470, 650, 740]}, {"axis": "-0.28 -0.96 -0.02", "force_constant_eV/Å²": 12.7, "own_wavenumber_cm⁻¹": 619, "quartiles_cm⁻¹": [470, 640, 750]}, {"axis": "0.05 -0.03 1.00", "force_constant_eV/Å²": 5.19, "own_wavenumber_cm⁻¹": 396, "quartiles_cm⁻¹": [270, 350, 430]}]}], "bonds_by_method_Å": {"mean from Be#1 to N#2, N#3 and N#4": {"r²SCAN": 1.742, "HSE06": 1.736, "PBEsol": 1.752, "RPBE": 1.747}}, "host_crystal": {"primitive_cell_Å": ["3.1839 0.0000 0.0000", "-1.5920 2.7574 0.0000", "0.0000 0.0000 5.1846"], "supercell_matrices": {"72 sites": [[-2, 1, 1], [2, -1, 1], [3, 3, 1]]}}, "run_times": ["r²SCAN relaxation, force constants and local modes, in VASP, in the small cell (72 atoms): 8,878 s on 16 vCPUs (Intel Xeon).", "HSE06 relaxation and displacements, in VASP, in the small cell (72 atoms): 15,690 s on 32 vCPUs (AMD EPYC).", "PBEsol relaxation and displacements, in VASP, in the small cell (72 atoms): 1,283 s on 16 vCPUs (AMD EPYC).", "RPBE relaxation and displacements, in VASP, in the small cell (72 atoms): 1,253 s on 16 vCPUs (Intel Xeon).", "r²SCAN single point at another spin, in VASP, in the small cell, begun again by direct minimisation as density mixing had failed (72 atoms): 1,261 s on 16 vCPUs (AMD EPYC).", "r²SCAN single point at another spin, in VASP, in the small cell (72 atoms): 191 s on 16 vCPUs (Intel Xeon)."]}